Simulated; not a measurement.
{"formula": "Mg4Pd7Si6", "space_group": "Im-3m", "property": "plasma frequency and Fermi velocity", "method": {"name": "r²SCAN", "program": "The DFT code and BoltzTraP2 26.3.1", "known_error": "In our tests on 28 metals, its plasma frequencies missed the measured ones by 13% in the median and were mostly too high, most of all in the magnets Fe and FeSn, at 1.7 and 2.6 times the measured."}, "notes": ["BoltzTraP2 interpolated the bands from 84 irreducible k-points. The sums over the Fermi surface are at 300 K, without spin–orbit coupling. The plasma frequency is Drude's, unscreened. All electrons are taken to have one mean free path λ, which isn't calculated. Correlations that make electrons heavier are left out."], "values": {"plasma_frequency_eV": 2.46, "rms_fermi_velocity_1e5_m_per_s": 4.38, "resistivity_times_mean_free_path_1e-16_ohm_m2": 37.5}, "structure": {"cell": {"a": 8.049}, "sites": [["Mg", "8c", 0.25, 0.25, 0.25], ["Pd", "2a", 0, 0, 0], ["Pd", "12d", 0.25, 0, 0.5], ["Si", "12e", 0.3193, 0, 0]], "relaxed_in": "r²SCAN", "starting_structure": "a guess, made by putting other elements into another crystal's structure, and relaxing or resizing it with learned potentials"}, "ground_state": {"method": "r²SCAN", "program": "dft", "energy_above_hull_meV_per_atom": 0, "magnetic_order": "none"}, "notes_on_the_results": {"notes": ["On their own k-mesh, these sums have 0.18 states per eV and atom at the Fermi level."]}, "run_times": {"this_property": ["r²SCAN single point with band energies (17 atoms, 6×6×6 k-mesh, bands at 20 k-points): 16 s on 4 vCPUs (AMD EPYC).", "r²SCAN single point with band energies, 4 runs (17 atoms, 6×6×6 k-mesh): from 9 s (bands at 47 k-points) to 28 s (bands at 320 k-points) on 16 vCPUs (AMD EPYC), summing to 70 s.", "BoltzTraP2, band interpolation and Boltzmann transport, 3 runs (17 atoms, 5 bands): from 4 s (20 irreducible k-points) to 6 s (84 irreducible k-points) on 4 vCPUs (AMD EPYC), summing to 14 s.", "Together these used 21 vCPU-minutes."]}}